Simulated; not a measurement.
{"property": "nucleation of a metal on a surface: a small cluster, flat against heaped", "metal": "Rh", "atoms": 4, "substrate": "monolayer MoS₂", "series": ["Rh clusters on monolayer MoS₂, by the number of atoms", "Clusters of 4 atoms on monolayer MoS₂, by the metal", "Clusters of 4 Rh atoms, by the substrate"], "slab": "It's one free-standing layer. Its cell has 48 atoms.", "method": "Plane-wave PAW DFT, with a dipole correction, a 2×2 k-mesh and 0.03 eV of Gaussian smearing, from which the energies are extrapolated to none. r²SCAN+rVV10 (cutoff 450 eV) chose the structures. PBEsol (420 eV) and rev-vdW-DF2 (420 eV) relaxed those again wherever they give a value, with no wider search. Each of these has its own lattice constant. HSE06+D3(BJ) (420 eV) gives single points on r²SCAN+rVV10's structures. In the DFT code each final energy had a search for lower electronic states with collinear spins, which doesn't try every magnetic order. There is no spin–orbit, zero-point or thermal term, and no vibrations were calculated. The free atom is in each method's lowest state, which needn't be the real atom's.", "search": "The learned potentials PET-MAD-S v1.6.0 and PET-OMat-S v1.0.0 (with D3) and a third one relaxed 450 random, grown and altered starts, and any that split or came within 4.3 Å of its periodic image was dropped. r²SCAN+rVV10 at 450 eV on a 1×1 k-mesh shifted off Γ began to relax 20 of their low structures, and went on with 4, of which 3 had the full settings. A potential also chose some of the relaxations' steps, but every structure here ends on DFT's own forces (at most 0.06 eV/Å, or 0.08 in the other relaxed methods).", "definitions": "A cluster is heaped if an atom sits on top of others, or stands over 1.2 Å above one and clearly further from the slab, so an upright one counts. Any other is called flat, and can be tilted, puckered or even three-dimensional. Either may be a saddle. One under which a bond of the slab has parted counts apart, as reacted. Reactions, alloying and defects weren't searched for. But for their difference, the energies are of the lower of flat and heaped, and a positive binding is a gain.", "known_errors": "This method missed our own marks against measurements. In r²SCAN+rVV10, dimers' binding on metals had a median error of 47% (0.09 eV; always guessing the measured median gives 34%), too strong in 6 of 14, with the right sign in 10 of 11 changes over 0.1 eV. Lone atoms' binding, nearly all on metals, had a median error of 26% (0.53 eV; always guessing the measured median gives 15%), too strong in 21 of 26, with the right sign in 48 of 62 changes over 0.1 eV. Whether the flat cluster of six is the lower gave the observed wetting in 50 of 59 pairs, and wrongly said 'wets' in 9 and 'does not wet' in 0, while guessing that metals alone are wetted gets 50. No nitride, silica or passivated face was among these. A search of twice the effort from another seed, on 25 random pairs of this sort, ended over 0.1 eV lower for 8 of 129 structures and as much higher for 1 (by at most 1.2 eV, or 11% of that one's binding against free atoms). It found 6 forms that the first hadn't, and missed 3. With a denser mesh (and a metal one layer thicker) or a wider sheet, the binding per atom of 12 clusters of four against free atoms moved by at most 0.09 eV (2%). Heaped less flat moved by at most 0.11 eV (10% of its mean size), but for one case whose new search missed the lowest heap, by 2.0 eV.", "doubts": ["Some of these results are doubtful; see the notes after them."], "energies_eV": {"heaped less flat, for the whole cluster (positive if flat is lower)": {"r²SCAN+rVV10": -0.42, "PBEsol": 0.05, "rev-vdW-DF2": -0.23, "HSE06+D3(BJ)": -0.23}, "binding per atom, against lone adatoms": {"r²SCAN+rVV10": 0.69, "PBEsol": 0.68, "rev-vdW-DF2": 0.69, "HSE06+D3(BJ)": 0.56}, "binding of the last atom, against a lone adatom": {"r²SCAN+rVV10": 1.16, "PBEsol": 0.94, "rev-vdW-DF2": 1.11}, "energy per atom over the bulk metal": {"r²SCAN+rVV10": 2.12, "PBEsol": 2.14, "rev-vdW-DF2": 2.15}, "binding per atom, against free atoms": {"r²SCAN+rVV10": 3.67, "PBEsol": 4.53, "rev-vdW-DF2": 3.97, "HSE06+D3(BJ)": 3.28}, "binding against two clusters, of 2 and 2 atoms": {"r²SCAN+rVV10": 1.43, "PBEsol": 1.2, "rev-vdW-DF2": 1.33, "HSE06+D3(BJ)": 1.2}}, "agreement_on_the_sign": {"heaped less flat, for the whole cluster (positive if flat is lower)": "too close to tell, as a value is within 0.05 eV of zero", "binding per atom, against lone adatoms": "all 4 methods agree"}, "structures_in_r²SCAN+rVV10": {"surface_cell_ang": [[12.69, 0.0], [6.34, 10.99]], "flat": {"shape": "planar", "raised_atoms": 0, "distances_between_neighbours_ang": [2.86, 2.93, 2.93, 2.96, 2.96], "each_atom's_nearest_in_the_slab_ang": ["S 2.20, S 2.30, S 2.39", "S 2.20, S 2.20, S 2.35", "S 2.20, S 2.30, S 2.39", "S 2.13, S 2.31, S 2.31"], "heights_over_the_clean_slab's_highest_atom_but_H_ang": [1.32, 1.22, 1.32, 1.22], "largest_move_of_a_slab_atom_but_H_ang": 0.14, "bader_charge_e": 0.65, "atoms'_Hirshfeld_moments_muB": [1.0, 0.6, 1.0, 0.5], "moment_of_the_cell_muB": 4.0, "highest_filled_and_lowest_empty_level_on_the_mesh_from_the_vacuum_eV": [-4.8, -4.56], "binding_within_the_cluster_lifted_off_and_frozen_eV": 6.05, "binding_of_that_frozen_cluster_to_the_slab_eV": 8.2, "distance_to_its_periodic_image_ang": 8.6, "atoms_from_its_middle_ang": ["Rh -0.72 1.23 0.05", "Rh 2.24 1.29 -0.05", "Rh 0.71 -1.24 0.05", "Rh -2.22 -1.28 -0.05"], "nearest_slab_atoms_ang": ["S -0.78 -0.45 -1.37", "S 0.77 2.43 -1.23", "S 2.48 -0.55 -1.23", "S -2.38 -3.27 -1.21", "S -4.02 -0.43 -1.22", "S 4.01 2.32 -1.20", "S 0.81 -3.26 -1.24", "S -2.42 2.33 -1.24", "Mo 2.40 1.39 -2.81", "Mo -2.40 -1.38 -2.85", "Mo 0.85 -1.42 -2.84", "Mo -0.80 1.44 -2.84"]}, "heaped": {"shape": "three-dimensional", "raised_atoms": 1, "distances_between_neighbours_ang": [2.55, 2.57, 2.57, 2.79, 2.8, 2.84], "each_atom's_nearest_in_the_slab_ang": ["S 2.18, S 2.34, S 2.35", "S 2.18, S 2.34, S 2.36", "S 2.18, S 2.36, S 2.37", "S 3.45"], "heights_over_the_clean_slab's_highest_atom_but_H_ang": [1.28, 1.28, 1.3, 3.27], "largest_move_of_a_slab_atom_but_H_ang": 0.17, "bader_charge_e": 0.51, "atoms'_Hirshfeld_moments_muB": [0.5, 0.5, 0.6, 1.6], "moment_of_the_cell_muB": 4.0, "highest_filled_and_lowest_empty_level_on_the_mesh_from_the_vacuum_eV": [-4.59, -4.17], "binding_within_the_cluster_lifted_off_and_frozen_eV": 8.56, "binding_of_that_frozen_cluster_to_the_slab_eV": 6.11, "distance_to_its_periodic_image_ang": 9.8, "atoms_from_its_middle_ang": ["Rh 1.41 -0.83 -0.50", "Rh -0.02 1.63 -0.50", "Rh -1.39 -0.80 -0.49", "Rh 0.01 0.00 1.49"], "nearest_slab_atoms_ang": ["S 0.01 0.00 -1.96", "S 1.60 -2.81 -1.74", "S -1.63 2.79 -1.74", "S 3.23 0.01 -1.73", "S 1.62 2.79 -1.73", "S -3.22 0.01 -1.75", "S -1.60 -2.79 -1.75", "Mo 1.63 -0.95 -3.37", "Mo -0.01 1.88 -3.37", "Mo -1.63 -0.94 -3.38"]}}, "states_in_HSE06+D3(BJ)": {"flat": {"moment_of_the_cell_muB": 4.0, "highest_filled_and_lowest_empty_level_on_the_mesh_from_the_vacuum_eV": [-5.0, -4.18]}, "heaped": {"moment_of_the_cell_muB": 4.0, "highest_filled_and_lowest_empty_level_on_the_mesh_from_the_vacuum_eV": [-4.94, -3.77]}, "clean slab": {"band_edges_from_the_vacuum_on_a_3x3_mesh_through_Gamma_eV": [-6.38, -4.23]}, "D3's_part_of_heaped_less_flat_which_can_jump_with_coordination_eV": 0.31}, "lone_adatom": {"binding_against_the_free_atom_eV": {"r²SCAN+rVV10": 2.98, "PBEsol": 3.85, "rev-vdW-DF2": 3.28, "HSE06+D3(BJ)": 2.72}, "in_r²SCAN+rVV10": {"each_atom's_nearest_in_the_slab_ang": ["S 2.24, S 2.24, S 2.26"], "heights_over_the_clean_slab's_highest_atom_but_H_ang": [1.21], "largest_move_of_a_slab_atom_but_H_ang": 0.14, "bader_charge_e": 0.28, "atoms'_Hirshfeld_moments_muB": [0.7], "moment_of_the_cell_muB": 1.0, "highest_filled_and_lowest_empty_level_on_the_mesh_from_the_vacuum_eV": [-5.25, -4.92]}}, "free_atom's_unpaired_electrons": {"r²SCAN+rVV10": 3.0, "PBEsol": 3.0, "rev-vdW-DF2": 3.0, "HSE06+D3(BJ)": 3.0}, "bulk_metal_cohesive_energy_eV": {"r²SCAN+rVV10": 5.79, "PBEsol": 6.68, "rev-vdW-DF2": 6.11}, "clean_slab_in_r²SCAN+rVV10": {"band_edges_from_the_vacuum_on_a_3x3_mesh_through_Gamma_eV": [-6.16, -4.39]}, "other_runs": "Those of the lone adatom, the clean slab and the other references are in this pair's record of two atoms, and each smaller cluster's in its own.", "notes_on_the_results": {"doubts": ["With 3 Rh a reacted structure lies lower in r²SCAN+rVV10, so the intact ones that the energies use are only metastable."]}, "run_times": ["relaxations with a learned potential, and not DFT, 5 runs (52 atoms): 1 to 21 s each on one shared H100.", "search for a cluster's structures on the learned potential PET-MAD-S v1.6.0 (52 atoms): 240 s on 8 vCPUs (AMD EPYC).", "search for a cluster's structures on the learned potential PET-OMat-S v1.0.0 (52 atoms): 311 s on 8 vCPUs (AMD EPYC).", "r²SCAN+rVV10 points of a first look at a cluster, in the DFT code, 12 runs (52 atoms): 82 to 332 s each on 8 vCPUs (AMD EPYC, Intel Xeon).", "r²SCAN+rVV10 points of a first look at a cluster (first steps chosen on PET-MAD-S v1.6.0, corrected to them), in the DFT code, 4 runs (52 atoms): 128 to 307 s each on 8 vCPUs (AMD EPYC, Intel Xeon).", "r²SCAN+rVV10 points of a first look at a cluster (first steps chosen on PET-OMat-S v1.0.0, corrected to them), in the DFT code, 4 runs (52 atoms): 130 to 491 s each on 8 vCPUs (AMD EPYC, Intel Xeon).", "r²SCAN+rVV10 points that relax a cluster (first steps chosen on PET-OMat-S v1.0.0, corrected to them), in the DFT code (52 atoms): 86 s on 8 vCPUs (AMD EPYC).", "r²SCAN+rVV10 points that relax a cluster (first steps chosen on PET-MAD-S v1.6.0, corrected to them), in the DFT code, 2 runs (52 atoms): 93 to 239 s each on 8 vCPUs (AMD EPYC, Intel Xeon).", "r²SCAN+rVV10 points that relax a cluster, in the DFT code (52 atoms): 155 s on 8 vCPUs (AMD EPYC).", "r²SCAN+rVV10 points that relax a cluster, with the search for lower states (first steps chosen on PET-OMat-S v1.0.0, corrected to them), in the DFT code (52 atoms): 340 s on 16 vCPUs (AMD EPYC).", "r²SCAN+rVV10 points that relax a cluster, with the search for lower states, in the DFT code (52 atoms): 481 s on 16 vCPUs (AMD EPYC).", "r²SCAN+rVV10 points that relax a cluster, with the search for lower states (first steps chosen on PET-MAD-S v1.6.0, corrected to them), in the DFT code (52 atoms): 680 s on 16 vCPUs (Intel Xeon).", "PBEsol points that relax a cluster, with the search for lower states (first steps chosen on PET-OMat-S v1.0.0, corrected to them), in the DFT code (52 atoms): 139 s on 16 vCPUs (AMD EPYC).", "rev-vdW-DF2 points that relax a cluster, with the search for lower states (first steps chosen on PET-OMat-S v1.0.0, corrected to them), in the DFT code (52 atoms): 346 s on 16 vCPUs (Intel Xeon).", "HSE06+D3(BJ) single point of a cluster on its slab, with the search for lower states, in the DFT code, 2 runs (52 atoms): 78 to 95 s each on one H200.", "r²SCAN+rVV10 single points of a cluster lifted off its slab, with the search for lower states, in the DFT code, 2 runs (4 atoms): 227 to 315 s each on 8 vCPUs (AMD EPYC).", "PBEsol points that relax a cluster, with the search for lower states (first steps chosen on PET-MAD-S v1.6.0, corrected to them), in the DFT code (52 atoms): 144 s on 16 vCPUs (AMD EPYC).", "rev-vdW-DF2 points that relax a cluster, with the search for lower states (first steps chosen on PET-MAD-S v1.6.0, corrected to them), in the DFT code (52 atoms): 276 s on 16 vCPUs (AMD EPYC)."]}